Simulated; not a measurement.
{"formula": "KEu4S5", "space_group": "C2/m", "property": "magnetic ground state among collinear orders", "method": {"name": "r²SCAN+rVV10", "program": "dft", "known_error": "On compounds whose moments are Eu's in our tests, it told rightly whether a magnet has a net moment or is an antiferromagnet in 40 of 65, gave a net moment to 25 of the 51 antiferromagnets, and gave moments to all 6 that have no magnetic order. Its competing phases and elements may have used any of our builds. Put on one zero, their energies agreed within 0.13 meV per atom in nine of ten, but about one magnetic run in fifty ended in another state."}, "notes": ["The moments are spins alone, and a site's is that within a sphere whose radius is about 0.4 of its atom's shortest bond.", "A label such as Eu1 counts that element's sites, in the structure's order.", "The polarisation is averaged over about 0.1 eV.", "r²SCAN can make the volume of a compound of divalent Eu 5% too small."], "caution": "Some of these results are doubtful; see the notes after them.", "structure": {"cell": {"a": 13.868, "b": 4.16, "c": 10.284, "beta": 119.97}, "sites": [["K", "2a", 0, 0, 0], ["Eu", "4i", 0.2061, 0, 0.8018], ["Eu", "4i", 0.4041, 0, 0.606], ["S", "2c", 0, 0, 0.5], ["S", "4i", 0.206, 0, 0.3148], ["S", "4i", 0.3895, 0, 0.1111]], "relaxed_in": "r²SCAN+rVV10", "starting_structure": "a guess, made by putting other elements into another crystal's structure, and relaxing or resizing it with learned potentials"}, "values": {"magnetic_order": "ferromagnetic", "kind_of_order_is_decided_in_this_method": true, "net_moment_μB_per_formula_unit": 27.0, "magnetisation_T": 1.22, "site_moments_μB": {"Eu1": 6.63, "Eu2": 6.67, "S1": -0.08, "S2": -0.07, "S3": -0.07}, "spin_polarisation_at_fermi_level_percent": 100, "whole_band_gap_of_the_insulating_spin_eV": 2.78, "list_of_orders": [{"order": "parallel spins", "energy_meV_per_magnetic_atom": 0}, {"order": "spins opposed in none of the Eu1–Eu2 pairs at 4.14 Å, all of the Eu1–Eu1 pairs at 4.18 Å, none of the Eu1–Eu2 pairs at 4.18 Å, none of the Eu2–Eu2 pairs at 4.20 Å, all of the Eu1–Eu2 pairs at 5.78 Å, none at 5.87 Å and none of the Eu2–Eu2 pairs at 5.91 Å", "energy_meV_per_magnetic_atom": 4.2}, {"order": "spins opposed in all of the Eu1–Eu2 pairs at 4.14 Å, none of the Eu1–Eu1 pairs at 4.18 Å, none of the Eu1–Eu2 pairs at 4.18 Å, none of the Eu2–Eu2 pairs at 4.20 Å, none of the Eu1–Eu2 pairs at 5.78 Å, all at 5.87 Å and none of the Eu2–Eu2 pairs at 5.91 Å", "energy_meV_per_magnetic_atom": 10.0}, {"order": "spins opposed in all of the Eu1–Eu2 pairs at 4.14 Å, all of the Eu1–Eu1 pairs at 4.18 Å, none of the Eu1–Eu2 pairs at 4.18 Å, all of the Eu2–Eu2 pairs at 4.20 Å, all of the Eu1–Eu2 pairs at 5.78 Å, all at 5.87 Å and all of the Eu2–Eu2 pairs at 5.91 Å", "energy_meV_per_magnetic_atom": 18.8}]}, "ground_state": {"method": "r²SCAN+rVV10", "program": "dft", "energy_above_hull_meV_per_atom": 0}, "notes_on_the_results": {"notes": ["By their coarse meshes of k-points, the list's energies can be several meV off.", "The pairs that S bridges at over 140° are Eu–S–Eu at 5.78 to 5.98 Å (170 to 180°).", "This is the lowest state found from 27 collinear starts. The list's distances and energies, per Eu, are from rougher runs with fewer k-points, on the structure relaxed from parallel spins. With the full k-points, and relaxed only where that promised a gain, the best other state lies 4.2 meV per Eu higher. The list leaves out further states, from +10.5 up.", "It is a half-metal, with its gap in the minority spin. r²SCAN puts europium's filled 4f states too high, which often closes a gap, and then makes its magnetic order and spin polarisation unreliable. In that functional the crystal's electrons nearly fill whole bands, so the real one may well be a semiconductor.", "r²SCAN+rVV10 can choose the wrong magnetic order in a metal."]}}